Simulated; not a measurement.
{"series": "Paramagnetic W on a cation's site, where that cation's formal charge and the defect's charge add to +2, with S = 1", "what_changes": "the host or the site, and with them perhaps the atom that holds the spin", "about": "These values are gathered from the members' own records, and the series may have further members that aren't given here. A pair of members is compared in the methods that have both. The methods disagree on it if two put it in opposite orders, each by more than any stated margin, and it's otherwise too close to tell if one is within that margin. Signs are counted likewise. A percentage is null where the mean size is within the margin. Agreement between methods doesn't show that they're right.", "quantities": [{"quantity": "the isotropic hyperfine coupling of ¹⁸³W, in MHz", "methods_and_checks": ["These are calculated by DFT in VASP, in HSE06, a dielectric-dependent PBE0, r²SCAN and PBEsol, all at HSE06's static structure, with no spin–orbit coupling. Even in the hybrids, a small isotropic part can be off by tens of per cent or more for that reason, as each record's tests on radicals show. Each cell has one k-point. For the same spin density a coupling goes as 1/S. Against measured couplings, HSE06's median error in size was 7% for nuclei other than transition-metal guests' own, which passed our check, and 39% for those, which missed it: d³ and d⁵ ions were too small, and the d⁷ and d⁸ ions of Co, Ni and Cu too large."], "members": [{"member": "W_Hf(-2) in Hf₀.₅Zr₀.₅O₂ in hafnia's polar orthorhombic form, with Hf and Zr in alternate (001) planes", "note": "a small coupling of Zr is rough; the PAW file's error in its metal's a is large; never the lowest charge", "HSE06": -155.0, "DD-PBE0": -168.0, "PBEsol": -83.4}, {"member": "W_Hf(-2) in monoclinic HfO₂", "note": "the PAW file's error in its metal's a is large; never the lowest charge", "HSE06": -156.0, "DD-PBE0": -172.0, "PBEsol": -81.5}, {"member": "W_Hf(-2) in polar orthorhombic HfO₂", "note": "its own record has a further note; the PAW file's error in its metal's a is large; never the lowest charge", "HSE06": -148.0, "DD-PBE0": -164.0, "PBEsol": -80.3}], "agreement": {"margin": 1.0, "all methods": {"on_each_member's_sign": {"agree": 3, "disagree": 0}, "on_each_pair's_order": {"agree": 2, "disagree": 1}}, "DD-PBE0 against HSE06": {"on_each_member's_sign": {"agree": 3, "disagree": 0}, "on_each_pair's_order": {"agree": 2, "disagree": 0, "too_close_to_tell": 1}, "mean_difference": -15.0, "mean_absolute_difference_as_percent_of_the_mean_size": 9.8, "mean_absolute_difference_in_changes_between_members_as_percent_of_their_mean_size": 37.5}, "PBEsol against HSE06": {"on_each_member's_sign": {"agree": 3, "disagree": 0}, "on_each_pair's_order": {"agree": 2, "disagree": 0, "too_close_to_tell": 1}, "mean_difference": 71.3, "mean_absolute_difference_as_percent_of_the_mean_size": 46.6, "mean_absolute_difference_in_changes_between_members_as_percent_of_their_mean_size": 85.0}}}, {"quantity": "the net spin in the space that is nearer to the guest than to any other atom, in electrons", "methods_and_checks": ["These are calculated by DFT in VASP, in HSE06, a dielectric-dependent PBE0, r²SCAN and PBEsol, all at HSE06's static structure, with no spin–orbit coupling. Even in the hybrids, a small isotropic part can be off by tens of per cent or more for that reason, as each record's tests on radicals show. Each cell has one k-point. For the same spin density a coupling goes as 1/S. Against measured couplings, HSE06's median error in size was 7% for nuclei other than transition-metal guests' own, which passed our check, and 39% for those, which missed it: d³ and d⁵ ions were too small, and the d⁷ and d⁸ ions of Co, Ni and Cu too large."], "members": [{"member": "W_Hf(-2) in Hf₀.₅Zr₀.₅O₂ in hafnia's polar orthorhombic form, with Hf and Zr in alternate (001) planes", "note": "a small coupling of Zr is rough; the PAW file's error in its metal's a is large; never the lowest charge", "HSE06": 1.616, "DD-PBE0": 1.581, "r²SCAN": 1.532, "PBEsol": 1.391}, {"member": "W_Hf(-2) in monoclinic HfO₂", "note": "the PAW file's error in its metal's a is large; never the lowest charge", "HSE06": 1.564, "DD-PBE0": 1.544, "r²SCAN": 1.501, "PBEsol": 1.385}, {"member": "W_Hf(-2) in polar orthorhombic HfO₂", "note": "its own record has a further note; the PAW file's error in its metal's a is large; never the lowest charge", "HSE06": 1.566, "DD-PBE0": 1.542, "r²SCAN": 1.502, "PBEsol": 1.385}], "agreement": {"margin": 0.02, "all methods": {"on_each_member's_sign": {"agree": 3, "disagree": 0}, "on_each_pair's_order": {"agree": 0, "disagree": 0, "too_close_to_tell": 3}}, "DD-PBE0 against HSE06": {"on_each_member's_sign": {"agree": 3, "disagree": 0}, "on_each_pair's_order": {"agree": 2, "disagree": 0, "too_close_to_tell": 1}, "mean_difference": -0.0263, "mean_absolute_difference_as_percent_of_the_mean_size": 1.7, "mean_absolute_difference_in_changes_between_members_as_percent_of_their_mean_size": 28.8}, "r²SCAN against HSE06": {"on_each_member's_sign": {"agree": 3, "disagree": 0}, "on_each_pair's_order": {"agree": 2, "disagree": 0, "too_close_to_tell": 1}, "mean_difference": -0.0703, "mean_absolute_difference_as_percent_of_the_mean_size": 4.4, "mean_absolute_difference_in_changes_between_members_as_percent_of_their_mean_size": 40.4}, "PBEsol against HSE06": {"on_each_member's_sign": {"agree": 3, "disagree": 0}, "on_each_pair's_order": {"agree": 0, "disagree": 0, "too_close_to_tell": 3}, "mean_difference": -0.195, "mean_absolute_difference_as_percent_of_the_mean_size": 12.3, "mean_absolute_difference_in_changes_between_members_as_percent_of_their_mean_size": 88.5}}}]}